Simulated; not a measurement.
{"property": "cleavage", "host": "MoS2", "host_structure": "2H", "plane": "(0 0 0 1)", "series": ["The cleavage of 2H-MoS2", "The cleavage of 2H crystals on (0 0 0 1)"], "definition": "The work of separation is the energy to part the crystal at a cut, per unit area, and so is the sum of the two new faces' energies. The rigid one moves the two sides apart with no atom relaxed, and the traction is its slope with the opening. The cut is the one with the lowest relaxed work that was found in the plane's own cell, and the lowest work also counts any wider cell that was searched. Griffith's toughness is the stress intensity at which a sharp mode-I crack on this plane releases the lowest work, by anisotropic elasticity in plane strain. It is given as a range over the directions of the crack's front. It leaves out lattice trapping and plastic flow, so a ductile metal's real toughness is far higher. The z axis is the plane's normal, so a slab's upper face is (0 0 0 1).", "method": "r²SCAN+rVV10 in VASP 6.6.1 (a patched build), on 12 atoms that are 24.9 Å thick, in a cell of 3.17 × 3.17 Å at 60°, with about 12.5 Å of vacuum once they're apart. The learned potential PET-MAD ranked 2 cuts of the plane's own cell, and searched the lowest for other forms, in 36 relaxations from shakes and bursts of heat. It searched 1 doubled cell and the 2×2 one likewise, for reconstructions and stepped cuts, in 2460 more. r²SCAN+rVV10 then relaxed the starts that are listed, and every value and structure here is DFT's. No atom was added or removed, and a reconstruction of a longer period would be missed. Proposed forms in which a layer peels off were left out, since in a metastable crystal they begin another phase. So were clean faces on which the search's heat or hard shakes had put an atom on another element's site, or sunk one metal below another, which takes diffusion. The slab's middle, with 4 of its atoms, was held as in the crystal. The rest was relaxed on 49 k-points, and the energy is on 144 k-points, with Gaussian smearing of 0.1 eV and, where its faces differ, a dipole correction. A relaxation had that only if the slab has a gap and its two vacuum levels differ by over 1 eV. The closed cell has the same points in the plane, and its cut was opened by lengthening its third vector, with fewer points along that as it opens. All values are from plane waves to 600 eV and the PAW datasets Mo_sv_GW and S_h. Stresses were corrected for the basis's Pulay stress. The clean cells were run without spin. rev-vdW-DF2 and optB88-vdW repeated the key energies, and the traction at r²SCAN+rVV10's peak, as single points on its structures, strained to their own lattices. The other functionals had the starting moments of r²SCAN+rVV10's magnetic states, and tried no others. Bader's charges are from critic2. Neighbours are listed out to 2.93 Å, or to 1.22 times the nearest one's distance if that is more, and gaps are those on the k-mesh. There is no spin–orbit coupling, zero-point motion or temperature.", "known_errors": "On the cases calculated so far, the main method missed its check against published measurements, most of them taken from abstracts or at second hand: Griffith's toughness was off by 31% (0.18 MPa√m) at the median of 37 measured planes of brittle crystals, and too low in 25, and the order was right in 92% of the pairs whose measurements differ by over 30%. The plane of lowest toughness was one that is seen to cleave most readily in 36 of 47 crystals. In a sample of planes, a finer k-mesh or a thicker slab moved the work by under 1%, but by 3% where a face reconstructs deeply. Single points in a second code, our DFT code, on the same structures gave most works within 2%, and all within about 4%. With dispersion a slab still attracts its images: twice the vacuum raised such functionals' works by up to 0.013 J/m², which is 3% of a layered crystal's. A harder search of the wider cells was then added wherever a wider form competes, except in metallic elements, but such a plane may have a still lower one. The traction is that of the cut of the lowest rigid work, and on the learned potential another cut's peak is over 10% lower in 4% of planes. ", "rigid_work_of_separation_J_per_m2": {"r2SCAN+rVV10": 0.396}, "relaxed_work_of_separation_J_per_m2": {"r2SCAN+rVV10": 0.396}, "agreement_on_the_lowest_work": "The methods span 0.038 J/m², or 10% of their mean size.", "peak_traction_GPa": {"r2SCAN+rVV10": 1.85, "rev-vdW-DF2": 1.88, "optB88-vdW": 1.92}, "agreement_on_the_traction": "The methods span 0.07 GPa, or 4% of their mean size.", "opening_at_the_peak_r2SCAN+rVV10_ang": 0.64, "Griffith_toughness_r2SCAN+rVV10_MPa_sqrt_m": [0.138, 0.138], "stiffness_along_the_normal_r2SCAN+rVV10_GPa": 48, "cut": {"bonds_broken_in_the_cell": "none", "outermost_atoms": "1 S on both faces", "gap_between_its_atomic_planes_ang": 3.1}, "perfect_crystal_r2SCAN+rVV10": {"space_group": "P6_3/mmc (194)", "conventional_cell_to_which_the_indices_refer": {"a_ang": 3.174, "c_ang": 12.426, "gamma": 120.0}, "gap_eV": 1.02, "atoms": [{"element": "S", "neighbours_ang": "3 Mo at 2.404", "bader_charge_e": -0.65}, {"element": "Mo", "neighbours_ang": "6 S at 2.404", "bader_charge_e": 1.29}]}, "rigid_opening_r2SCAN+rVV10": {"columns": ["opening_ang", "energy_J_per_m2", "traction_GPa", "gap_eV"], "rows": ["0 | 0.0 | 0.0 | 1.02", "0.15 | 0.008 | 0.96 | 1.05", "0.3 | 0.026 | 1.5 | 1.07", "0.45 | 0.051 | 1.74 | 1.08", "0.6 | 0.078 | 1.84 | 1.09", "0.64 | 0.085 | 1.85 | 1.1", "0.8 | 0.114 | 1.8 | 1.1", "1.05 | 0.156 | 1.6 | 1.12", "1.4 | 0.206 | 1.28 | 1.12", "1.9 | 0.259 | 0.88 | 1.12", "2.6 | 0.305 | 0.53 | 1.13", "3.6 | 0.342 | 0.27 | 1.13", "apart | 0.396 | – | 1.13"]}, "starts_on_the_coarser_mesh_r2SCAN+rVV10": [{"start": "the rigid cut", "work_J_per_m2": 0.4, "ended": "as the one given"}, {"start": "a shake of the best", "work_J_per_m2": 0.4}, {"start": "the potential's lowest", "cells": 2, "work_J_per_m2": 0.45}], "relaxed_slab_r2SCAN+rVV10": {"slab_gap_eV": 1.13, "ionisation_energy_of_the_highest_filled_level_which_may_be_a_surface_state_eV": 5.55, "outermost_atoms_of_either_face": [{"element": "S", "depth_ang": 0.0, "moved_outwards_ang": 0.0, "moved_sideways_ang": 0.0, "neighbours_ang": "3 Mo at 2.404", "bader_charge_e": -0.65}, {"element": "Mo", "depth_ang": 1.56, "moved_outwards_ang": 0.0, "moved_sideways_ang": 0.0, "neighbours_ang": "6 S at 2.404", "bader_charge_e": 1.29}], "structure": {"cell_ang": [[3.174, 0.0, 0.0], [1.587, 2.749, 0.0], [0.0, 0.0, 34.2]], "atoms_ang": ["S -1.587 0.916 6.250", "Mo -1.587 -0.916 7.805", "S -1.587 0.916 9.360", "S -1.587 -0.916 12.463", "Mo -1.587 0.916 14.018", "S -1.587 -0.916 15.573", "S -1.587 0.916 18.676", "Mo -1.587 -0.916 20.231", "S -1.587 0.916 21.786", "S -1.587 -0.916 24.889", "Mo -1.587 0.916 26.444", "S -1.587 -0.916 27.999"]}}, "run_times": ["r²SCAN+rVV10 relaxation of the crystal, in VASP (6 atoms): 670 s on 16 vCPUs (Intel Xeon).", "a search of cuts and their faces on the learned potential PET-MAD (12 atoms): 48 s on 16 vCPUs (Intel Xeon).", "r²SCAN+rVV10 relaxation of a slab, in VASP, 3 runs (12 to 24 atoms): 133 to 815 s each on 16 vCPUs (AMD EPYC).", "r²SCAN+rVV10 relaxation of a slab, from a shake, in VASP (12 atoms): 377 s on 16 vCPUs (Intel Xeon).", "r²SCAN+rVV10 single point of the closed cell, in VASP (12 atoms): 169 s on 16 vCPUs (Intel Xeon).", "r²SCAN+rVV10 single point of a slab, in VASP, 2 runs (12 atoms): 166 to 167 s each on 16 vCPUs (AMD EPYC, Intel Xeon).", "r²SCAN+rVV10 single point of a partly opened cut, in VASP, 11 runs (12 atoms): 93 to 296 s each on 16 vCPUs (AMD EPYC, Intel Xeon).", "rev-vdW-DF2 relaxation of the crystal, in VASP (6 atoms): 238 s on 16 vCPUs (AMD EPYC).", "rev-vdW-DF2 single point of the closed cell, in VASP (12 atoms): 67 s on 16 vCPUs (Intel Xeon).", "rev-vdW-DF2 single point of a slab, in VASP, 2 runs (12 atoms): 61 to 109 s each on 16 vCPUs (AMD EPYC).", "rev-vdW-DF2 single point of a partly opened cut, in VASP (12 atoms): 70 s on 16 vCPUs (AMD EPYC).", "optB88-vdW relaxation of the crystal, in VASP (6 atoms): 146 s on 16 vCPUs (Intel Xeon).", "optB88-vdW single point of the closed cell, in VASP (12 atoms): 107 s on 16 vCPUs (AMD EPYC).", "optB88-vdW single point of a slab, in VASP, 2 runs (12 atoms): 81 to 119 s each on 16 vCPUs (AMD EPYC).", "optB88-vdW single point of a partly opened cut, in VASP (12 atoms): 62 s on 16 vCPUs (Intel Xeon).", "a search of faces in a wider cell on the learned potential PET-MAD, 4 runs (24 to 48 atoms): 533 to 4,653 s each on 16 vCPUs (AMD EPYC, Intel Xeon).", "r²SCAN+rVV10 phonons and stiffness of the unstrained crystal, in VASP (24 atoms): 1,670 s on 32 vCPUs (AMD EPYC)."]}